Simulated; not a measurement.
{"material": "I4/m Nb₅Se₄(110) on P-3m1 BaMg₂Bi₂(0001)", "family": "metals on semiconductors and insulators", "design": {"substrate": "BaMg2Bi2", "film": "Nb5Se4", "fit": 1}, "method": "One abrupt interface between two stoichiometric slabs in vacuum, at 0 K, with the film strained to the substrate. Indices are on the axes of each space group's standard setting. Each crystal was relaxed beforehand in r²SCAN+rVV10 in VASP. The learned potential PET-MAD ranked its faces and endings, and with D3 chose the arrangement, and but for magnetic metals and some other magnets set the film's thinning and inner displacements and each slab's far face, which DFT holds as they are. r²SCAN+rVV10 in our DFT code (PAW, 480 eV, dipole correction) relaxed up to 6 Å on each side of the interface, and the same atoms of each slab alone, for up to three pairs of endings. The values are those of the pair with the highest work of separation less the cost of its two cuts, which is the potential's less what the bare slabs gain in DFT. Band edges are those of the unstrained bulk crystals in HSE06, plus any spin–orbit shift, lined up by the atoms' potentials in each slab's middle, and followed to the interface along any field there. The spin–orbit shifts of BaMg₂Bi₂ are HSE06's own, on that build. They're how far the whole zone's edges move, against the mean potential, when the coupling is turned on.", "check_against_measurements": {"summary": "The barriers were compared with published measurements on 249 pairs, whatever face was measured and with a pair's two barriers related by its measured gap, and were 0.45 eV off for electrons and 0.53 for holes (root mean square), with the largest misses on wide gaps. Their differences between two substrates under one metal beat predicting none, though for electrons only narrowly without the gaps of over 5 eV, but those between two metals on one substrate didn't: they were 0.44 eV off against 0.38, though 70% of those measured at 0.2 eV or more had the right sign. The works were compared with those of 62 pairs, mostly from liquid drops on ceramics or glass and then raised by 28% (the median by which the solid metals' calculated surface energies exceed their liquids' measured surface tensions), and were 0.76 J/m² too high on average, most of all on nitrides, SiC and diamond, and their differences were worse than predicting none (1.04 against 0.54 J/m²). The dipole is unchecked. Where two metals' barriers were calculated to differ by 0.65 eV or more, the measured difference was typically a third of that, so a ranking of metals is the calculation's, and may not hold in real contacts. The 25 electron barriers that were calculated at 0.6 eV or less, with 1.5 eV or more for holes, were 0.5 eV too low on average. About a fifth of the library was added after this comparison: most of its magnets, ordered alloys and semimetals, every crystal of over 24 atoms, and those with Pr, Nd or a noble gas. Eleven electron barriers with those metals, seven of them Cr's, were then 0.77 eV off, or 0.43 without Cr on BN, which was 2.2 eV too low. Three more were stopped unfinished.", "properties": {"electron barrier": {"bar": "missed, with an error in a change of substrate of 0.63 eV, against a bar of 0.40 and 1.31 for predicting no change", "least_change_taken_as_resolved": "0.65 eV"}, "hole barrier": {"bar": "missed, with an error in a change of substrate of 0.80 eV, against a bar of 0.40 and 1.71 for predicting no change", "least_change_taken_as_resolved": "0.8 eV"}}, "failed": {"a barrier's change between two metals on one substrate": "an error of 0.44 eV, against a bar of 0.40 and 0.38 for predicting no change", "work of separation": "an error in a change of 1.04 J/m², against a bar of 0.45 and 0.54 for predicting no change"}}, "known_limit": "Against measurements of liquid metals on crystals with a gap, this method's works of separation did worse than predicting no change. They are those of ideal, clean faces, and can be many times the measured ones, above all on diamond, SiC and nitrides.", "warnings": ["Nothing tests how far the two crystals would react in time, or whether this interface could be grown. Other faces, endings or oxygen contents can give very different values."], "caution": "Some of these results are doubtful; see the notes after them.", "substrate": {"formula": "BaMg2Bi2", "space_group": "P-3m1", "lattice_lengths_A": [4.86, 4.86, 8.248], "face": "(0001)", "cells_in_the_ending": 1, "outer_planes_before_relaxing": "Mg, Bi at 0.9 Å", "on_the_relaxed_bare_face": "each element's outermost atom lies at a depth of 0.0 Å for Mg, 0.6 Å for Bi and 2.9 Å for Ba", "hse06_gap_eV": 0.49, "r2scan_rvv10_gap_without_spin_orbit_coupling_eV": 1.05, "spin_orbit_coupling_included": true, "bare_ionisation_energy_eV": 3.51, "bare_electron_affinity_eV": 3.02}, "film": {"formula": "Nb5Se4", "space_group": "I4/m", "lattice_lengths_A": [9.904, 9.904, 3.444], "face": "(110)", "cells_in_the_ending": 1, "outer_planes_before_relaxing": "NbSe, Se at 0.8 Å, Nb at 1.9 Å, Nb at 2.4 Å", "on_the_relaxed_bare_face": "each element's outermost atom lies at a depth of 0.0 Å for Se and 0.7 Å for Nb", "note": "The lattice lengths are the unstrained crystal's, and the bare levels the strained film's.", "bare_work_function_eV": 3.89}, "fit": "6 cells of Nb₅Se₄(110) on 7 of BaMg₂Bi₂(0001), with [1-13] along [1-100], in 143.2 Å² and 213 atoms; the film is strained by +3.1% and −4.1% in the plane and +0.3% along its normal", "values": {"electron_barrier_eV": null, "hole_barrier_eV": null, "work_of_separation_J_per_m2": 0.75, "shortest_distance_across_A": 2.57, "interface_dipole_eV": null}, "standard_errors": {"electron_barrier_eV": null, "hole_barrier_eV": null, "interface_dipole_eV": null}, "definitions": {"electron_barrier_eV": "The substrate's conduction edge less the Fermi level.", "hole_barrier_eV": "The Fermi level less the substrate's valence edge.", "work_of_separation_J_per_m2": "The energy to part the interface into two relaxed slabs, with the film still strained.", "shortest_distance_across_A": "The shortest distance between an atom of the substrate and one of the film.", "interface_dipole_eV": "How far joining raises the film's levels against the substrate's, from where a common vacuum level puts them.", "standard_errors": "Rough allowances for tied endings, a field in a slab, charge in r²SCAN's bands or a semimetal's gap on the k-mesh. They aren't statistical, and leave out the method's own error."}, "search": ["the learned potential PET-MAD, with D3's dispersion, relaxed 32 placings, and has a work of separation of 0.82 J/m² for this one", "BaMg₂Bi₂ ends, before relaxing and in one cell of its face, in Mg, Bi at 0.9 Å", "Nb₅Se₄ ends, before relaxing and in one cell of its face, in NbSe, Se at 0.8 Å, Nb at 1.9 Å, Nb at 2.4 Å"], "other_endings": [], "bonding": "shortest distance across 2.57 Å (Se–Mg, the film's atom first); contacts within 1.17 times their covalent radii and 0.7 Å of both atoms' shortest: Se–Mg 4.2 per nm² at 2.57–2.99 Å, Nb–Mg 3.5 per nm² at 3.12–3.39 Å, Nb–Bi 2.8 per nm² at 3.22–3.42 Å", "structure": {"cell_A": [[0.0, 8.419, 0.0], [-17.012, -4.209, 0.0], [0.0, 0.0, 50.4]], "symbols": "Mg Bi Ba Bi Mg Mg Bi Ba Bi Mg Mg Bi Ba Bi Mg Mg Bi Ba Bi Mg Mg Bi Ba Bi Mg Mg Bi Ba Bi Mg Mg Bi Ba Bi Mg Mg Bi Ba Bi Mg Mg Bi Ba Bi Mg Mg Bi Ba Bi Mg Mg Bi Ba Bi Mg Mg Bi Ba Bi Mg Mg Bi Ba Bi Mg Mg Bi Ba Bi Mg Mg Bi Ba Bi Mg Mg Bi Ba Bi Mg Mg Bi Ba Bi Mg Mg Bi Ba Bi Mg Mg Bi Ba Bi Mg Mg Bi Ba Bi Mg Mg Bi Ba Bi Mg Se Nb Se Nb Nb Nb Se Nb Se Se Nb Se Nb Nb Nb Se Nb Se Se Nb Se Nb Nb Nb Se Nb Se Se Nb Se Nb Nb Nb Se Nb Se Se Nb Se Nb Nb Nb Se Nb Se Se Nb Se Nb Nb Nb Se Nb Se Se Nb Se Nb Nb Nb Se Nb Se Se Nb Se Nb Nb Nb Se Nb Se Se Nb Se Nb Nb Nb Se Nb Se Se Nb Se Nb Nb Nb Se Nb Se Se Nb Se Nb Nb Nb Se Nb Se Se Nb Se Nb Nb Nb Se Nb Se", "substrate_atoms": 105, "positions_from_the_learned_potential_A": [[-12.15, 1.41, 6.94], [-14.58, 2.81, 7.49], [-14.58, 0.0, 9.79], [-12.15, 1.4, 11.99], [-14.58, 2.81, 12.92], [-12.15, 1.4, 14.94], [-14.58, 2.81, 15.87], [-14.58, -0.0, 18.06], [-12.15, 1.4, 20.24], [-14.58, 2.81, 21.17], [-12.15, 1.4, 23.19], [-14.58, 2.81, 24.12], [-14.62, 0.02, 26.25], [-12.16, 1.39, 28.21], [-14.45, 2.93, 29.03], [-7.29, 1.41, 6.94], [-9.72, 2.81, 7.49], [-9.72, 0.0, 9.79], [-7.29, 1.4, 11.99], [-9.72, 2.81, 12.92], [-7.29, 1.4, 14.94], [-9.72, 2.81, 15.87], [-9.72, 0.0, 18.06], [-7.29, 1.4, 20.24], [-9.72, 2.81, 21.17], [-7.29, 1.4, 23.19], [-9.72, 2.81, 24.12], [-9.68, -0.04, 26.4], [-7.17, 1.33, 28.79], [-9.79, 2.65, 29.41], [-9.72, 5.61, 6.94], [-12.15, -1.4, 7.49], [-12.15, 4.21, 9.79], [-9.72, 5.61, 11.99], [-12.15, -1.4, 12.92], [-9.72, 5.61, 14.94], [-12.15, -1.4, 15.87], [-12.15, 4.21, 18.06], [-9.72, 5.61, 20.24], [-12.15, -1.4, 21.17], [-9.72, 5.61, 23.19], [-12.15, -1.4, 24.12], [-12.1, 4.27, 26.31], [-9.92, 5.69, 29.03], [-12.53, -1.24, 29.45], [-2.43, 1.41, 6.94], [-4.86, 2.81, 7.49], [-4.86, 0.0, 9.79], [-2.43, 1.4, 11.99], [-4.86, 2.81, 12.92], [-2.43, 1.4, 14.94], [-4.86, 2.81, 15.87], [-4.86, 0.0, 18.06], [-2.43, 1.4, 20.24], [-4.86, 2.81, 21.17], [-2.43, 1.4, 23.19], [-4.86, 2.81, 24.12], [-4.87, 0.03, 26.32], [-2.51, 1.53, 28.6], [-4.9, 2.96, 29.46], [-4.86, 5.61, 6.94], [-7.29, -1.4, 7.49], [-7.29, 4.21, 9.79], [-4.86, 5.61, 11.99], [-7.29, -1.4, 12.92], [-4.86, 5.61, 14.94], [-7.29, -1.4, 15.87], [-7.29, 4.21, 18.06], [-4.86, 5.61, 20.24], [-7.29, -1.4, 21.17], [-4.86, 5.61, 23.19], [-7.29, -1.4, 24.12], [-7.33, 4.14, 26.38], [-4.83, 5.56, 28.23], [-7.12, -1.51, 29.28], [-14.58, -2.8, 6.94], [-0.0, 2.81, 7.49], [-17.01, -4.21, 9.79], [-14.58, -2.81, 11.99], [0.0, 2.81, 12.92], [-14.58, -2.81, 14.94], [0.0, 2.81, 15.87], [0.0, 0.0, 18.06], [-14.58, -2.81, 20.24], [0.0, 2.81, 21.17], [-14.58, -2.81, 23.19], [0.0, 2.81, 24.12], [-0.07, 8.39, 26.36], [-14.62, -2.79, 28.24], [-16.99, -1.5, 29.15], [-0.0, 5.61, 6.94], [-2.43, 7.02, 7.49], [-2.43, 4.21, 9.79], [0.0, 5.61, 11.99], [-2.43, 7.02, 12.92], [0.0, 5.61, 14.94], [-2.43, 7.02, 15.87], [-2.43, 4.21, 18.06], [0.0, 5.61, 20.24], [-2.43, 7.02, 21.17], [0.0, 5.61, 23.19], [-2.43, 7.02, 24.12], [-2.38, 4.21, 26.28], [-16.95, 1.4, 28.91], [-2.5, 7.0, 29.17], [-6.39, 1.28, 43.46], [-9.47, 5.0, 43.03], [-6.91, 4.55, 42.68], [-5.38, 2.83, 41.49], [-8.31, -2.04, 41.02], [-8.39, 3.6, 40.6], [-6.85, 1.86, 39.44], [-4.3, 1.43, 38.81], [-7.32, 5.11, 38.67], [-4.99, 2.31, 36.43], [-8.01, 5.98, 36.3], [-8.3, 3.46, 35.7], [-6.82, 1.67, 34.48], [-6.8, -1.04, 34.04], [-6.99, 4.6, 33.62], [-5.39, 2.88, 32.49], [-5.54, 0.41, 31.86], [-8.58, 3.82, 31.61], [-9.23, -0.83, 43.46], [-12.31, 2.89, 43.03], [-9.75, 2.45, 42.68], [-8.22, 0.72, 41.49], [-11.14, 4.28, 41.02], [-11.22, 1.5, 40.6], [-9.68, -0.25, 39.44], [-7.13, -0.67, 38.81], [-10.16, 3.0, 38.67], [-7.82, 0.2, 36.43], [-10.85, 3.88, 36.3], [-11.15, 1.36, 35.6], [-9.5, -0.37, 34.52], [-9.72, 5.26, 34.15], [-9.66, 2.51, 33.61], [-8.22, 0.63, 32.38], [-8.7, -2.01, 31.95], [-11.55, 2.02, 31.72], [-14.9, 3.38, 43.46], [-0.97, 2.89, 43.03], [-15.42, -1.76, 42.68], [-13.89, 4.93, 41.49], [-16.81, 0.07, 41.02], [-16.89, -2.71, 40.6], [-15.35, 3.96, 39.44], [-12.8, 3.54, 38.81], [-15.83, -1.21, 38.67], [-13.49, 4.41, 36.43], [-16.52, -0.33, 36.3], [-16.81, -2.83, 35.51], [-15.14, 3.84, 34.49], [-15.42, 1.06, 34.16], [-15.25, -1.65, 33.5], [-13.79, 4.86, 32.3], [-14.29, 2.22, 32.03], [-0.16, 1.95, 31.71], [-12.06, -2.93, 43.46], [-15.14, 0.79, 43.03], [-12.58, 0.34, 42.68], [-11.05, -1.38, 41.49], [-13.98, 2.17, 41.02], [-14.06, -0.61, 40.6], [-12.52, -2.35, 39.44], [-9.97, 5.64, 38.81], [-12.99, 0.9, 38.67], [-10.66, -1.9, 36.43], [-13.68, 1.78, 36.3], [-13.99, -0.75, 35.68], [-12.52, -2.54, 34.49], [-12.45, 3.2, 34.06], [-12.75, 0.4, 33.57], [-11.11, -1.31, 32.55], [-11.05, 4.65, 31.87], [-14.24, -0.33, 31.42], [-0.72, 5.49, 43.46], [-3.8, 0.79, 43.03], [-1.24, 0.34, 42.68], [-16.72, 2.83, 41.49], [-2.64, 2.17, 41.02], [-2.72, -0.61, 40.6], [-1.17, 6.07, 39.44], [-15.64, 1.43, 38.81], [-1.65, 0.9, 38.67], [-16.33, 2.31, 36.43], [-2.34, 1.78, 36.3], [-2.66, 7.67, 35.65], [-1.2, 5.85, 34.47], [-1.14, 3.17, 34.0], [-1.45, 0.39, 33.51], [-16.77, 2.88, 32.56], [-16.78, 0.42, 31.86], [-3.04, -0.43, 31.48], [-3.56, 3.38, 43.46], [-6.64, -1.32, 43.03], [-4.08, 6.66, 42.68], [-2.55, 4.93, 41.49], [-5.47, 0.07, 41.02], [-5.55, 5.71, 40.6], [-4.01, 3.96, 39.44], [-1.46, 3.54, 38.81], [-4.48, 7.21, 38.67], [-2.15, 4.41, 36.43], [-5.18, -0.33, 36.3], [-5.46, 5.58, 35.61], [-3.84, 3.85, 34.47], [-4.08, 1.06, 34.11], [-4.01, 6.71, 33.55], [-2.49, 4.83, 32.29], [-2.93, 2.16, 31.84], [-5.98, 6.19, 31.7]], "relaxed_positions_A": [[-12.15, 1.41, 6.94], [-14.58, 2.81, 7.49], [-14.58, 0.0, 9.79], [-12.15, 1.4, 11.99], [-14.58, 2.81, 12.92], [-12.15, 1.4, 14.94], [-14.58, 2.81, 15.87], [-14.58, 0.0, 18.06], [-12.15, 1.4, 20.24], [-14.58, 2.81, 21.17], [-12.15, 1.4, 23.19], [-14.58, 2.81, 24.12], [-14.61, 0.01, 26.21], [-12.19, 1.41, 28.27], [-14.49, 2.95, 29.0], [-7.29, 1.41, 6.94], [-9.72, 2.81, 7.49], [-9.72, 0.0, 9.79], [-7.29, 1.4, 11.99], [-9.72, 2.81, 12.92], [-7.29, 1.4, 14.94], [-9.72, 2.81, 15.87], [-9.72, 0.0, 18.06], [-7.29, 1.4, 20.24], [-9.72, 2.81, 21.17], [-7.29, 1.4, 23.19], [-9.72, 2.81, 24.12], [-9.7, -0.02, 26.36], [-7.24, 1.34, 28.68], [-9.81, 2.7, 29.41], [-9.72, 5.61, 6.94], [-12.15, -1.4, 7.49], [-12.15, 4.21, 9.79], [-9.72, 5.61, 11.99], [-12.15, -1.4, 12.92], [-9.72, 5.61, 14.94], [-12.15, -1.4, 15.87], [-12.15, 4.21, 18.06], [-9.72, 5.61, 20.24], [-12.15, -1.4, 21.17], [-9.72, 5.61, 23.19], [-12.15, -1.4, 24.12], [-12.1, 4.26, 26.28], [-9.94, 5.74, 29.02], [-12.51, -1.25, 29.44], [-2.43, 1.41, 6.94], [-4.86, 2.81, 7.49], [-4.86, 0.0, 9.79], [-2.43, 1.4, 11.99], [-4.86, 2.81, 12.92], [-2.43, 1.4, 14.94], [-4.86, 2.81, 15.87], [-4.86, 0.0, 18.06], [-2.43, 1.4, 20.24], [-4.86, 2.81, 21.17], [-2.43, 1.4, 23.19], [-4.86, 2.81, 24.12], [-4.88, 0.01, 26.3], [-2.51, 1.51, 28.59], [-4.91, 2.88, 29.43], [-4.86, 5.61, 6.94], [-7.29, -1.4, 7.49], [-7.29, 4.21, 9.79], [-4.86, 5.61, 11.99], [-7.29, -1.4, 12.92], [-4.86, 5.61, 14.94], [-7.29, -1.4, 15.87], [-7.29, 4.21, 18.06], [-4.86, 5.61, 20.24], [-7.29, -1.4, 21.17], [-4.86, 5.61, 23.19], [-7.29, -1.4, 24.12], [-7.31, 4.15, 26.35], [-4.84, 5.55, 28.3], [-7.16, -1.47, 29.33], [-14.58, -2.8, 6.94], [-0.0, 2.81, 7.49], [-17.01, -4.21, 9.79], [-14.58, -2.81, 11.99], [0.0, 2.81, 12.92], [-14.58, -2.81, 14.94], [0.0, 2.81, 15.87], [0.0, 0.0, 18.06], [-14.58, -2.81, 20.24], [0.0, 2.81, 21.17], [-14.58, -2.81, 23.19], [0.0, 2.81, 24.12], [-0.06, 8.41, 26.3], [-14.62, -2.78, 28.23], [-16.98, -1.51, 29.2], [-0.0, 5.61, 6.94], [-2.43, 7.02, 7.49], [-2.43, 4.21, 9.79], [0.0, 5.61, 11.99], [-2.43, 7.02, 12.92], [0.0, 5.61, 14.94], [-2.43, 7.02, 15.87], [-2.43, 4.21, 18.06], [0.0, 5.61, 20.24], [-2.43, 7.02, 21.17], [0.0, 5.61, 23.19], [-2.43, 7.02, 24.12], [-2.4, 4.21, 26.27], [-16.93, 1.39, 28.87], [-2.47, 6.98, 29.19], [-6.39, 1.28, 43.56], [-9.47, 5.0, 43.12], [-6.9, 4.56, 42.78], [-5.38, 2.83, 41.58], [-8.3, -2.03, 41.12], [-8.38, 3.61, 40.7], [-6.84, 1.86, 39.54], [-4.29, 1.44, 38.9], [-7.31, 5.11, 38.76], [-4.98, 2.31, 36.53], [-8.0, 5.99, 36.39], [-8.28, 3.45, 35.76], [-6.82, 1.65, 34.57], [-6.79, -1.06, 34.08], [-7.09, 4.57, 33.66], [-5.4, 2.89, 32.59], [-5.48, 0.39, 31.96], [-8.54, 3.81, 31.54], [-9.22, -0.82, 43.56], [-12.3, 2.9, 43.12], [-9.74, 2.45, 42.78], [-8.21, 0.73, 41.58], [-11.14, 4.28, 41.12], [-11.22, 1.5, 40.7], [-9.67, -0.24, 39.54], [-7.12, -0.67, 38.9], [-10.15, 3.01, 38.76], [-7.82, 0.21, 36.53], [-10.84, 3.88, 36.39], [-11.12, 1.37, 35.61], [-9.46, -0.37, 34.57], [-9.71, 5.28, 34.23], [-9.6, 2.58, 33.64], [-8.17, 0.63, 32.43], [-8.67, -2.03, 32.0], [-11.57, 2.03, 31.74], [-14.89, 3.39, 43.56], [-0.96, 2.9, 43.12], [-15.41, -1.76, 42.78], [-13.88, 4.94, 41.58], [-16.81, 0.07, 41.12], [-16.89, -2.71, 40.7], [-15.34, 3.96, 39.54], [-12.79, 3.54, 38.9], [-15.82, -1.2, 38.76], [-13.49, 4.42, 36.53], [-16.51, -0.32, 36.39], [-16.79, -2.83, 35.54], [-15.11, 3.83, 34.55], [-15.39, 1.07, 34.22], [-15.22, -1.61, 33.56], [-13.77, 4.84, 32.37], [-14.28, 2.19, 32.06], [-0.18, 1.95, 31.74], [-12.06, -2.93, 43.56], [-15.14, 0.79, 43.12], [-12.57, 0.35, 42.78], [-11.05, -1.38, 41.58], [-13.97, 2.17, 41.12], [-14.05, -0.6, 40.7], [-12.51, -2.35, 39.54], [-9.96, 5.65, 38.9], [-12.98, 0.9, 38.76], [-10.65, -1.9, 36.53], [-13.67, 1.78, 36.39], [-13.96, -0.75, 35.74], [-12.5, -2.57, 34.57], [-12.45, 3.15, 34.09], [-12.78, 0.37, 33.61], [-11.09, -1.32, 32.61], [-11.02, 4.63, 31.91], [-14.21, -0.36, 31.43], [-0.72, 5.49, 43.56], [-3.8, 0.79, 43.12], [-1.23, 0.35, 42.78], [-16.72, 2.83, 41.58], [-2.63, 2.17, 41.12], [-2.71, -0.6, 40.7], [-1.17, 6.07, 39.54], [-15.63, 1.44, 38.9], [-1.64, 0.9, 38.76], [-16.32, 2.31, 36.53], [-2.33, 1.78, 36.39], [-2.62, 7.67, 35.73], [-1.17, 5.83, 34.55], [-1.13, 3.14, 34.03], [-1.49, 0.35, 33.57], [-16.76, 2.88, 32.61], [-16.74, 0.4, 31.93], [-3.0, -0.43, 31.5], [-3.55, 3.39, 43.56], [-6.63, -1.31, 43.12], [-4.07, 6.66, 42.78], [-2.54, 4.94, 41.58], [-5.46, 0.07, 41.12], [-5.55, 5.71, 40.7], [-4.0, 3.96, 39.54], [-1.45, 3.54, 38.9], [-4.48, 7.22, 38.76], [-2.15, 4.42, 36.53], [-5.17, -0.32, 36.39], [-5.44, 5.58, 35.61], [-3.78, 3.84, 34.54], [-4.06, 1.07, 34.19], [-3.94, 6.77, 33.61], [-2.47, 4.83, 32.35], [-2.93, 2.16, 31.91], [-5.97, 6.2, 31.73]], "largest_force_eV_per_A": 0.069}, "notes_on_the_results": {"warnings": ["The comparison with measurements had no search of the whole zone, and took every spin–orbit shift from r²SCAN, so it doesn't test how the edges of BaMg₂Bi₂ are found here."], "why_null": "Values of electron_barrier_eV, hole_barrier_eV and interface_dipole_eV that aren't known to be sound are left out."}, "run_times": ["structure search with the learned potential PET-MAD and D3 (213 atoms): 217 s on 16 vCPUs (Intel Xeon).", "r²SCAN+rVV10 potentials and edges of a bulk crystal in our DFT code (5 atoms): 4 s on 16 vCPUs (AMD EPYC).", "HSE06 band edges of a bulk crystal in our DFT code (5 atoms): 9 s on 16 vCPUs (AMD EPYC).", "r²SCAN+rVV10 relaxation of a slab in our DFT code, 3 runs (105 to 213 atoms): 126 to 1,979 s each on 16 vCPUs (AMD EPYC).", "r²SCAN+rVV10 single point of a slab in our DFT code (213 atoms): 444 s on 60 vCPUs (AMD EPYC).", "r²SCAN+rVV10 single point of a slab in our DFT code, 2 runs (105 to 108 atoms): 136 to 137 s each on 16 vCPUs (AMD EPYC).", "HSE06 band edges of BaMg₂Bi₂, at listed points and over the zone, in our DFT code (5 atoms): 14 s on 16 vCPUs (Intel Xeon).", "HSE06 band edges of BaMg₂Bi₂ over the zone, without and with spin–orbit coupling, each started from r²SCAN, in our DFT code (5 atoms): 392 s on 16 vCPUs (Intel Xeon)."]}